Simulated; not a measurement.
{"formula": "Pm(OH)3", "space_group": "P6_3/m", "property": "refractive index and optical absorption", "method": {"name": "r²SCAN by independent particles, moved to HSE06's gap, without excitons, local fields, phonons or spin–orbit coupling", "program": "our DFT code", "known_error": "We have no test with 4f electrons held in the core, and in our tests on 54 other crystals with direct gaps over 1.2 eV, it missed the refractive index measured below the gap by 3% on average."}, "notes": ["The 4f electrons of Pm are held in the core, so every transition from or to them is missing, and the real crystal can absorb light below these onsets.", "The remaining notes are on the crystal's structure and ground state.", "Pm is calculated as trivalent, with its 4f electrons held in the core, so their moment and levels are left out. Its PAW file is pslibrary's, regenerated with an added f projector that was set by agreement with VASP.", "The gap in r²SCAN is usually too narrow, but the 4f levels that are left out, above all Pr's and Tb's, can really lie inside a wide gap, and make the real one narrower still."], "caution": "The crystal's structure or ground state is in some doubt; see the notes after the results.", "structure": {"cell": {"a": 6.404, "c": 3.687}, "sites": [["Pm", "2c", "1/3", "2/3", 0.25], ["O", "6h", 0.3931, 0.0822, 0.25], ["H", "6h", 0.2754, 0.1337, 0.25]], "relaxed_in": "r²SCAN", "starting_structure": "a guess, made by putting other elements into another crystal's structure, and relaxing or resizing it with learned potentials"}, "values": {"refractive_index_at_long_wavelengths": 1.74, "electronic_permittivity": 3.03, "refractive_index_at_589_nm": 1.76, "refractive_index_at_589_nm_by_polarisation": {"across c": 1.75, "along c": 1.78}, "birefringence_at_long_wavelengths": 0.022, "birefringence_at_589_nm": 0.026, "abbe_number": 57, "onset_of_direct_absorption_at_1_per_μm_eV": 5.49, "onset_above_band_gap_eV": 0.06, "onset_of_direct_absorption_at_10_per_μm_eV": 6.53, "direct_absorption_at_589_nm_per_μm": 0, "efficiency_of_an_ideal_solar_cell_0.5_μm_thick_by_direct_absorption_percent": 0.0}, "ground_state": {"method": "r²SCAN", "program": "our DFT code", "energy_above_hull_meV_per_atom": 0, "magnetic_order_without_4f_moments": "none"}, "notes_on_the_results": {"notes": ["Every transition is moved up by 1.13 eV, which makes the least direct gap 5.43 eV, as in HSE06. That is also its band gap.", "The transition across r²SCAN's least direct gap, at Γ, is allowed: its Kane energy 2|p|²/m is 1.58 eV, as a mean over polarisations (0.00 across c and 4.8 along c).", "Some polarisation reaches 1 per μm at 5.44 eV, and at 6.12 eV all of them do, a spread of 0.68 eV. By axis, it is first reached at 6.12 eV across c and 5.44 eV along c.", "Up to 12 eV, the mean ε₂, smoothed by 0.1 eV, has peaks of 0.61 at 6.6 eV and 5.9 at 11.1 eV.", "The onsets share the error of HSE06's gap. In our tests on crystals other than halides to which it gave 4 to 6 eV, HSE06 missed 14 measured band gaps by 0.4 eV on average, nearly always too narrow, and 28 edges of absorption by as much, either way.", "The remaining notes are on the crystal's structure and ground state.", "Learned potentials relaxed some other structures of this formula and put them higher, and DFT didn't calculate them, so one may still be lower."]}, "run_times": {"this_property": ["Our DFT code, HSE06 single point with band energies (14 atoms, 45 k-points, bands at 1 k-point): 12 s on 16 vCPUs (Intel Xeon).", "Our DFT code, r²SCAN single point with independent-particle optics (14 atoms, 200 k-points, 76 bands, k·p interpolation between the k-points): 28 s on 4 vCPUs (Intel Xeon).", "Our DFT code, r²SCAN single point with independent-particle optics (14 atoms, 200 k-points, 1 k-point for the optics, 32 empty bands): 11 s on 4 vCPUs (Intel Xeon).", "Together these used 5.8 vCPU-minutes."]}}